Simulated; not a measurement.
{"series": "Adsorption of OHx on bare NiO(100)", "what_changes": "the number of H", "about": "These values are gathered from the members' own records, and the series may have further members that aren't given here. A pair of members is compared in the methods that have both. The methods disagree on it if two put it in opposite orders, each by more than any stated margin, and it's otherwise too close to tell if one is within that margin. Signs are counted likewise. A percentage is null where the mean size is within the margin. Agreement between methods doesn't show that they're right.", "quantities": [{"quantity": "adsorption energy, in eV", "methods_and_checks": ["Plane-wave PAW DFT, with one adsorbate in a periodic slab's cell. A learned potential proposed the poses, r²SCAN+rVV10 relaxed the best, and the other functionals took its lowest structure, which they relaxed again on metals and left as it was elsewhere, so another form may be lower in them. Each value is for the lowest structure found in which the adsorbate stays whole, counted from the clean slab and the free adsorbate, and is negative for binding. A member that reacted in every start, or in effect in its lowest structure, is missing. Reactions weren't searched for and no barrier was calculated, so a member with no remark on a lower product may be only metastable too. Members can also differ in their cell, as each one's coverage shows, and unlike surfaces in their slab's thickness and in how fully they're ended."], "members": [{"member": "O", "note": "0.7 per nm²; O bonded to the surface's Ni at 1.68 Å; its class is unchecked against measurements", "r²SCAN+rVV10": -2.3, "rev-vdW-DF2": -3.1, "RPBE-D3": -2.79, "HSE06-D3": -1.19}, {"member": "OH", "note": "0.7 per nm²; O bonded to the surface's Ni at 1.82 Å; its class is unchecked against measurements; its own record has a doubt", "r²SCAN+rVV10": -1.9, "rev-vdW-DF2": -2.49, "RPBE-D3": -2.23, "HSE06-D3": -1.12}, {"member": "H2O", "note": "0.7 per nm²; O bonded to the surface's Ni at 2.11 Å; its class is unchecked against measurements", "r²SCAN+rVV10": -0.74, "rev-vdW-DF2": -0.6, "RPBE-D3": -0.54, "HSE06-D3": -0.61}], "agreement": {"margin": 0.05, "all methods": {"on_each_member's_sign": {"agree": 3, "disagree": 0}, "on_each_pair's_order": {"agree": 3, "disagree": 0}}, "rev-vdW-DF2 against r²SCAN+rVV10": {"on_each_member's_sign": {"agree": 3, "disagree": 0}, "on_each_pair's_order": {"agree": 3, "disagree": 0}, "mean_difference": -0.417, "mean_absolute_difference_as_percent_of_the_mean_size": 31.0, "mean_absolute_difference_in_changes_between_members_as_percent_of_their_mean_size": 60.3}, "RPBE-D3 against r²SCAN+rVV10": {"on_each_member's_sign": {"agree": 3, "disagree": 0}, "on_each_pair's_order": {"agree": 3, "disagree": 0}, "mean_difference": -0.207, "mean_absolute_difference_as_percent_of_the_mean_size": 20.6, "mean_absolute_difference_in_changes_between_members_as_percent_of_their_mean_size": 44.2}, "HSE06-D3 against r²SCAN+rVV10": {"on_each_member's_sign": {"agree": 3, "disagree": 0}, "on_each_pair's_order": {"agree": 3, "disagree": 0}, "mean_difference": 0.673, "mean_absolute_difference_as_percent_of_the_mean_size": 40.9, "mean_absolute_difference_in_changes_between_members_as_percent_of_their_mean_size": 62.8}}}]}